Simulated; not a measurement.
{"series": "Reactions with Si2H6 in the gas: [3+2] addition, by its Si–SiH3, at a precursor's O", "what_changes": "the precursor, which may be a fragment of one or the product of its earlier exchanges, and may never have been made", "about": "These values are gathered from the members' own records, and the series may have further members that aren't given here. A pair of members is compared in the methods that have both. The methods disagree on it if two put it in opposite orders, each by more than any stated margin, and it's otherwise too close to tell if one is within that margin. Signs are counted likewise. A percentage is null where the mean size is within the margin. Agreement between methods doesn't show that they're right.", "quantities": [{"quantity": "the reaction's enthalpy at 298 K, in kJ/mol", "methods_and_checks": ["Single points in def2-TZVPD in PySCF, on ωB97X-D3(BJ) structures (or in a few cases ωB97X-V's) that the learned potential OrbMol-v2 proposed, with harmonic thermal terms. Each is one reaction of free molecules in the gas, which was listed by rule, and the pair may react faster in another way. Against measurements on small molecules, ωB97M-V missed three of our five marks. Its reaction enthalpies are off by 7 kJ/mol on average (8%) in 27 cases with no transition metal, which passed, and by 20 (24%) in 14 with one, which missed. Its 16 rates of abstraction are off threefold on average, which passed. Its 12 other rates are off twentyfold, and their changes between like cases by 106%, which missed. The worst are its only two of transition metals: Ti(NMe2)4 with NH3 is ten million times too slow, for no known reason, and Fe(CO)4 with H2, which changes spin, 20,000 times too fast. Its 20 activation energies are off by 7 kJ/mol (42%), which missed. In that order CCSD(T), which lacks that Ti case, is off by 6%, 16%, elevenfold, eightfold and 21%. Four more cases have no calculated rate. Nearly all the rates are of silanes and germanes, and none is of Mo, W, Ru, Rh or Ir, nor of an exchange between centres, a silylation, an addition to an oxo or a transfer of O."], "members": [{"member": "CrO2Cl2 + Si2H6 → Cr(SiH3O)2Cl2 (Cr(SiH3O)2Cl2 as a triplet)", "note": "Its own record has doubts.", "ωB97M-V": -463.9, "PW6B95-D3(BJ)": -440.9, "PBE0-D3(BJ)": -421.4, "r²SCAN-D4": -342.5}, {"member": "MoO2(acac)2 + Si2H6 → Mo(SiH3O)2(acac)2 (acac is acetylacetonate, C5H7O2) (Mo(SiH3O)2(acac)2 as a triplet)", "ωB97M-V": -262.7, "PW6B95-D3(BJ)": -230.7, "PBE0-D3(BJ)": -220.2, "r²SCAN-D4": -192.8}, {"member": "MoO2Br2 + Si2H6 → Mo(SiH3O)2Br2 (Mo(SiH3O)2Br2 as a triplet)", "ωB97M-V": -202.9, "PW6B95-D3(BJ)": -177.3, "PBE0-D3(BJ)": -163.2, "r²SCAN-D4": -126.0}, {"member": "MoO2Cl2 + Si2H6 → Mo(SiH3O)2Cl2 (Mo(SiH3O)2Cl2 as a triplet)", "ωB97M-V": -195.8, "PW6B95-D3(BJ)": -170.4, "PBE0-D3(BJ)": -156.3, "r²SCAN-D4": -119.8}, {"member": "MoO2F2 + Si2H6 → Mo(SiH3O)2F2 (Mo(SiH3O)2F2 as a triplet)", "ωB97M-V": -154.7, "PW6B95-D3(BJ)": -130.5, "PBE0-D3(BJ)": -113.5, "r²SCAN-D4": -77.4}, {"member": "MoO2I2 + Si2H6 → Mo(SiH3O)2I2 (Mo(SiH3O)2I2 as a triplet)", "ωB97M-V": -211.0, "PW6B95-D3(BJ)": -186.0, "PBE0-D3(BJ)": -171.8, "r²SCAN-D4": -134.4}, {"member": "OsO4 + Si2H6 → OsO2(SiH3O)2", "note": "Its own record has doubts.", "ωB97M-V": -319.3, "PW6B95-D3(BJ)": -278.1, "PBE0-D3(BJ)": -252.0, "r²SCAN-D4": -207.4}, {"member": "RuO4 + Si2H6 → RuO2(SiH3O)2", "ωB97M-V": -444.0, "PW6B95-D3(BJ)": -397.6, "PBE0-D3(BJ)": -368.5, "r²SCAN-D4": -305.1}, {"member": "WO2Cl2 + Si2H6 → W(SiH3O)2Cl2 (W(SiH3O)2Cl2 as a triplet)", "note": "Its own record has doubts.", "ωB97M-V": -99.7, "PW6B95-D3(BJ)": -73.8, "PBE0-D3(BJ)": -64.2, "r²SCAN-D4": -39.3}], "agreement": {"margin": 4.0, "all methods": {"on_each_member's_sign": {"agree": 9, "disagree": 0}, "on_each_pair's_order": {"agree": 36, "disagree": 0}}, "PW6B95-D3(BJ) against ωB97M-V": {"on_each_member's_sign": {"agree": 9, "disagree": 0}, "on_each_pair's_order": {"agree": 36, "disagree": 0}, "mean_difference": 29.9, "mean_absolute_difference_as_percent_of_the_mean_size": 11.4, "mean_absolute_difference_in_changes_between_members_as_percent_of_their_mean_size": 6.0}, "PBE0-D3(BJ) against ωB97M-V": {"on_each_member's_sign": {"agree": 9, "disagree": 0}, "on_each_pair's_order": {"agree": 36, "disagree": 0}, "mean_difference": 47.0, "mean_absolute_difference_as_percent_of_the_mean_size": 18.0, "mean_absolute_difference_in_changes_between_members_as_percent_of_their_mean_size": 9.6}, "r²SCAN-D4 against ωB97M-V": {"on_each_member's_sign": {"agree": 9, "disagree": 0}, "on_each_pair's_order": {"agree": 36, "disagree": 0}, "mean_difference": 89.9, "mean_absolute_difference_as_percent_of_the_mean_size": 34.4, "mean_absolute_difference_in_changes_between_members_as_percent_of_their_mean_size": 20.6}}}]}